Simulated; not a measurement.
{"formula": "Ca4GeSi", "space_group": "R-3m", "property": "Bader charges", "method": {"name": "r²SCAN, with Bader's analysis of the density", "program": "our DFT code", "known_error": "In our tests on over 100 crystals, our DFT code's and VASP's mean charges of an element differed by 0.01 e in the median, and by about 0.3 e at most, in perchlorates, where our DFT code's match a calculation with all the electrons."}, "notes": ["A Bader charge is not an oxidation state: in a salt it's usually smaller, and in an alloy it also counts how the atoms share the space.", "Our own script averages the atoms' charges, and gives any maximum of the density on a bond between two like atoms of a non-metal or metalloid to those atoms."], "values": {"mean_charges_e": {"Ca": 1.34, "Ge": -2.67, "Si": -2.69}, "mean_basin_volumes_Å3": {"Ca": 17.1, "Ge": 57.9, "Si": 57.8}}, "structure": {"cell": {"a": 5.068, "c": 24.827}, "sites": [["Ca", "6c", 0, 0, 0.1251], ["Ca", "6c", 0, 0, 0.3751], ["Ge", "3a", 0, 0, 0], ["Si", "3b", 0, 0, 0.5]], "relaxed_in": "r²SCAN", "starting_structure": "a guess, made by putting other elements into another crystal's structure, and relaxing or resizing it with learned potentials"}, "ground_state": {"method": "r²SCAN", "program": "our DFT code", "energy_above_hull_meV_per_atom": 0, "magnetic_order": "none"}, "notes_on_the_results": {"notes": ["The remaining notes are on the crystal's structure and ground state.", "At its size, the gap in r²SCAN is typically 20 to 40% too narrow, by our tests, and can be under half the real one."]}, "run_times": {"this_property": ["Our DFT code, r²SCAN single point with Bader charges (6 atoms, 242 k-points): 9 s on 4 vCPUs (AMD EPYC)."]}}